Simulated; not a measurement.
{"series": "Adsorption of SiMe4 on β-Ga₂O₃(010)", "what_changes": "how the surface is ended", "about": "These values are gathered from the members' own records, and the series may have further members that aren't given here. A pair of members is compared in the methods that have both. The methods disagree on it if two put it in opposite orders, each by more than any stated margin, and it's otherwise too close to tell if one is within that margin. Signs are counted likewise. A percentage is null where the mean size is within the margin. Agreement between methods doesn't show that they're right.", "quantities": [{"quantity": "adsorption energy, in eV", "methods_and_checks": ["Plane-wave PAW DFT, with one adsorbate in a periodic slab's cell. A learned potential proposed the poses, r²SCAN+rVV10 relaxed the best, and the other functionals took its lowest structure, which they relaxed again on metals and left as it was elsewhere, so another form may be lower in them. Each value is for the lowest structure found in which the adsorbate stays whole, counted from the clean slab and the free adsorbate, and is negative for binding. A member that reacted in every start, or in effect in its lowest structure, is missing. Reactions weren't searched for and no barrier was calculated, so a member with no remark on a lower product may be only metastable too. Members can also differ in their cell, as each one's coverage shows, and unlike surfaces in their slab's thickness and in how fully they're ended."], "members": [{"member": "bare β-Ga₂O₃(010)", "note": "0.7 per nm²; C partly bonded to the surface's Ga at 2.51 Å; counted from a metastable form of the clean slab; its class is unchecked against measurements", "r²SCAN+rVV10": -0.9, "rev-vdW-DF2": -0.65, "RPBE-D3": -0.59, "HSE06-D3": -0.92, "ωB97M-V": -0.89}, {"member": "fluorinated β-Ga₂O₃(010), with 2.9 terminal F and 8.7 bridging F per nm²", "note": "0.7 per nm²; C bonded to the surface's Ga at 2.14 Å, with 1 Ga–F bond of the slab opened; counted from a metastable form of the clean slab; its class is unchecked against measurements", "r²SCAN+rVV10": -0.84, "rev-vdW-DF2": -0.6, "RPBE-D3": -0.48, "HSE06-D3": -0.85, "ωB97M-V": -0.71}, {"member": "hydroxylated β-Ga₂O₃(010), with 5.8 terminal OH and 5.8 bridging OH per nm²", "note": "0.7 per nm²; no bond to the surface; counted from a metastable form of the clean slab; its class is unchecked against measurements", "r²SCAN+rVV10": -0.52, "rev-vdW-DF2": -0.42, "RPBE-D3": -0.5, "HSE06-D3": -0.54, "ωB97M-V": -0.54}], "agreement": {"margin": 0.05, "all methods": {"on_each_member's_sign": {"agree": 3, "disagree": 0}, "on_each_pair's_order": {"agree": 1, "disagree": 0, "too_close_to_tell": 2}}, "rev-vdW-DF2 against r²SCAN+rVV10": {"on_each_member's_sign": {"agree": 3, "disagree": 0}, "on_each_pair's_order": {"agree": 2, "disagree": 0, "too_close_to_tell": 1}, "mean_difference": 0.197, "mean_absolute_difference_as_percent_of_the_mean_size": 26.1, "mean_absolute_difference_in_changes_between_members_as_percent_of_their_mean_size": 39.5}, "RPBE-D3 against r²SCAN+rVV10": {"on_each_member's_sign": {"agree": 3, "disagree": 0}, "on_each_pair's_order": {"agree": 2, "disagree": 0, "too_close_to_tell": 1}, "mean_difference": 0.23, "mean_absolute_difference_as_percent_of_the_mean_size": 30.5, "mean_absolute_difference_in_changes_between_members_as_percent_of_their_mean_size": 89.5}, "HSE06-D3 against r²SCAN+rVV10": {"on_each_member's_sign": {"agree": 3, "disagree": 0}, "on_each_pair's_order": {"agree": 3, "disagree": 0}, "mean_difference": -0.0167, "mean_absolute_difference_as_percent_of_the_mean_size": 2.2, "mean_absolute_difference_in_changes_between_members_as_percent_of_their_mean_size": 2.6}, "ωB97M-V against r²SCAN+rVV10": {"on_each_member's_sign": {"agree": 3, "disagree": 0}, "on_each_pair's_order": {"agree": 3, "disagree": 0}, "mean_difference": 0.04, "mean_absolute_difference_as_percent_of_the_mean_size": 7.1, "mean_absolute_difference_in_changes_between_members_as_percent_of_their_mean_size": 39.5}}}]}